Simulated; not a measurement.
{"film": "amorphous In–Si oxide (In:Si = 5:1)", "defect": "one H in an oxygen vacancy", "series": "Single H atoms in oxygen vacancies in amorphous In–Si oxide (In:Si = 5:1), from site to site", "method": "Plane-wave PAW DFT in our DFT code, at the one k-point (¼, ¼, ¼) and at the film's own fixed lattice. r²SCAN found the structures, with the middle of a smooth cutoff at 330 eV in the searches and then at 540 eV. HSE06, DD-PBE0 and HISS are single points at those structures, at 510 eV. DD-PBE0 has 1/ε∞ = 0.274 of exact exchange, by the film's calculated ε∞, and HISS is a double range-separated hybrid. An even number of electrons was relaxed without spin, and then tested for a lower magnetic state in r²SCAN, but in the hybrids only at saddles with a narrow gap. \"HSE06, relaxed\" is no single point, but has each structure converged again in HSE06. At each charge DFT relaxed starting structures about the site, and for a full shell that stayed there a learned potential proposed more. The lowest form at the site was taken, which needn't be the lowest in the cell. Where hops were searched, it then settled, step by step, into any lower minimum that it reaches with its electrons kept, either over less than 0.2 eV or, if that minimum is no hop away, by a way no higher than its lowest hop. Values are for the settled form unless they say otherwise. Only forms with the H on metal were searched, and a hydroxyl beside trapped electrons may lie lower, as one did by 1.1 eV in r²SCAN in a cell of amorphous SnO₂. Further electrons count as the defect's if a metal within 4.2 Å of the H has a good share of them, so their trap may be a new bond beside it. Some starts at −1 moved metals, an O or the H by 1 to 3 Å to make room for one, and how fast such a form arises is unknown. The learned potential followed up only the first round of those starts, and only where that gave a new or lower form. A hop moves an O or H by over 1.5 Å to another site, or changes what an H is bonded to. It keeps any trapped electrons at every minimum and saddle on its way, and in r²SCAN has a barrier back of at least 0.15 eV. Its barrier is r²SCAN's highest saddle over the start, with no zero-point energy or correction for images. Where it has several, those within 0.1 eV of that one were tested too, and some lower ones, as where its prefactor is large. Its rate adds the waiting time over any of them that lengthens the wait by a quarter or more in some method. An untested one may still be the slowest. A rate is along that one way, and counts no time in any minimum but the start. A hop's end may fall further. A single hop may be undone, so these aren't the activation energies of diffusion. Climbing-image nudged elastic bands (NEBs) ran towards the likeliest neighbouring minima. A saddle was sought at each hump, and any that converged was relaxed down both sides, until saddles, or NEBs with no hump, joined the two ends, or a few rounds had run. The lowest hops found are given, with each sort of end in turn. Rates are from harmonic transition-state theory with quantum modes and no thermal expansion, times Skodje and Truhlar's tunnelling factor for a parabolic barrier. A prefactor is one saddle's rate divided by exp(−barrier/kT), so it includes the zero-point energy, which the barrier leaves out. Every method's rate has r²SCAN's prefactor, in which any other mode within 15 cm⁻¹ of zero counts as 15. The modes are the whole cell's, at the lower cutoff. Structures and charges are r²SCAN's. A metal counts as bonded to O and to H within 2.65 and 2.45 Å for In and 2.15 and 1.95 Å for Si. A bond to O is broken or made if it passes that by 0.15 Å on both sides. Coordinates are in Å from the O, the vacant site, the H or the middle of two H.", "film's_making": "The film is modelled by 6 cubic and periodic cells of 155 atoms, with no surface and no hydrogen of their own. They're fully oxidised (In at +3, Si at +4), so no cation dopes them, and they have no carriers. A learned potential cooled each from a melt, at 30 K/ps from 1,900 to 700 K, at no pressure. Its cations began mixed at random, and cells so small can't show whether they would separate. r²SCAN relaxed the cells to zero pressure, though a cube keeps a shear stress, mostly of 1 to 2 GPa, and aged them: it put a vacancy (neutral, and +2) or a proton at each O, or a hydride beside each metal atom, relaxed, undid that and relaxed again, and kept forms that were over 0.04 eV lower with no O–O or metal–metal bond. A wider search can still find lower ones. A sputtered or ALD film isn't made so, and its structure may differ.", "known_errors": "A random sample of defects was repeated, across some tens of amorphous oxides of In or Sn with various other cations. At the same structures, 55 r²SCAN barriers differed in VASP by 0.04 eV (root mean square; 5% of their mean). Against the RPA at the same structures, 227 barriers differed by 14% of their mean in r²SCAN, 8% in HSE06, 7% in DD-PBE0 and 18% in HISS (root mean squares). On average r²SCAN's were 7% lower, and HISS's 7% higher. The following tests are of the same methods in amorphous In–Ga–Zn oxides, and not in this film. At 34 sites r²SCAN's search was repeated with twice the effort and another seed. Of their 50 lowest barriers, 37 stayed within 0.05 eV. The rest moved by a median of 24%, and three several-fold, mostly as the defect began in another form. At the full cutoff and with opposite finite differences, 12 hops' r²SCAN prefactors moved by 0.08 of a decade (root mean square; 20%), but the harmonic approximation itself wasn't tested. Converged again in cells eight times as large, in r²SCAN at the lower cutoff, 61 barriers moved by 0.10 eV (root mean square; 12% of their mean), and most where the defect rearranges the film widely. Nine more had saddles whose filled level lay over r²SCAN's conduction edge or within 0.3 eV of it, and at least four of those ionised. Even with their electrons kept at the defect, the nine fell by 25% on average (17% in HSE06 at those structures), and two by over 75%.", "lab_check": "Nothing that this method gives for defects in this film has been checked against measurements. Against six measured amorphous oxides with Sn or Mg, HSE06's gaps were on average 31% too narrow, and HISS's and DD-PBE0's 12 and 15% off (root mean squares). What follows is of the same method in oxides of In, Ga and Zn alone. We found no measured barrier or rate that is known to be this defect's, so these values are unchecked. Models of films' anneals and transistors' drift that were built on like calculations have missed their tests against measurements.", "cell": {"atoms": "In50 Si10 O95", "side_Å": 12.71, "film's_density_g/cm³": 6.14}, "site": "cell 2, site 80 (In2Si), an O that was chosen at random, apart from its cell's others", "charges": [{"charge": "+1", "start": {"vacant_O_site_in_the_perfect_film": {"its_metals_(and_how_many_O_each_has)": "Si at 1.63 Å (4 O), In at 2.10 Å (5 O), In at 2.12 Å (5 O)", "Bader_charge_e": -1.5, "electron's_potential_energy_over_the_mean_at_O_eV": -0.66}, "hydrogen_is": "H on metal", "hydrogen": [{"nearest_O_Å": 2.689, "its_metals": "In at 1.84 Å (4 O), In at 1.90 Å (4 O)", "Bader_charge_e": -0.41}]}, "search": "52 relaxations at neighbouring places, 28 NEBs and 34 saddles", "ionising": "It can give electrons to the conduction band, as it becomes a hydroxyl. In r²SCAN the lowest such way found has its top 1.52 eV over the start. That is only an upper bound, and has no rate, since the band lies well over its true edge at this k-point.", "hops": [{"hop": "from H on metal to a hydroxyl", "saddles_on_the_way": 2, "H_moves_Å": [2.45], "film's_change": {"furthest_move": "In by 1.62 Å", "move_over_0.5_Å": "3 In, 3 O and 1 Si", "bonds_broken": "4 In–O and 1 Si–O", "bonds_made": "2 In–O"}, "saddle": {"its_unstable_mode_moves_most": "H", "hydrogen": [{"nearest_O_Å": 1.413, "next_O_Å": 2.39, "between_those_O_Å": 2.88, "nearest_O's_metals": "In at 2.20 Å (6 O), In at 2.21 Å (6 O), In at 2.30 Å (6 O)", "its_metals": "Si at 1.86 Å (3 O)", "Bader_charge_e": 0.03}], "atoms_within_3.5_Å_of_the_moving_H_xyz": "H 0.00 0.00 0.00; O -0.64 1.19 -0.40; Si 1.65 -0.83 -0.21; O 2.09 0.54 -1.02; In 0.29 1.11 -2.38; O 1.03 1.98 1.66; In -0.44 -2.74 0.67; In 0.02 0.71 2.84; O -1.54 -2.38 -1.04; O 1.75 -2.06 -1.36; O 2.55 -1.29 1.04; In 0.37 3.23 -0.06; In -2.77 1.50 -0.92; O 0.30 -0.91 -3.18; O -1.94 0.96 2.53; O -1.54 -1.98 2.34; O -1.88 0.80 -2.79", "imaginary_wavenumber_cm⁻¹": 1456}, "end": {"hydrogen_is": "a hydroxyl", "hydrogen": [{"nearest_O_Å": 0.98, "next_O_Å": 1.78, "between_those_O_Å": 2.66, "nearest_O's_metals": "In at 2.18 Å (6 O), In at 2.20 Å (5 O), In at 2.35 Å (6 O)", "Bader_charge_e": 0.63}], "trapped_electrons": {"of_the_highest_filled_level": "Si with 3 O has 21% (and gains 0.90 e), In with 4 O has 17% (and gains 0.48 e)", "closest_of_those_metals": "Si–In at 2.64 Å, against 3.28 in the perfect film"}}, "end_over_the_start_eV": {"r²SCAN": -0.16, "HSE06": -0.09, "DD-PBE0": -0.05, "HISS": 0.1, "HSE06, relaxed": -0.06}, "barrier_eV": {"r²SCAN": 1.41, "HSE06": 1.57, "DD-PBE0": 1.62, "HISS": 1.84, "HSE06, relaxed": 1.56}, "barrier's_range_across_methods": {"eV": 0.43, "percent_of_their_mean": 27}, "zero-point_change_eV": -0.12, "other_saddles_that_slow_it": [{"over_r²SCAN's_highest_eV": {"r²SCAN": -0.11, "HSE06": -0.16, "DD-PBE0": -0.2, "HISS": -0.33}, "imaginary_wavenumber_cm⁻¹": 311, "zero-point_change_eV": -0.07, "prefactor_THz": {"100 °C": 250.0, "250 °C": 190.0, "400 °C": 160.0}}], "rates": {"100 °C": {"prefactor_THz": 15000.0, "log10_of_the_rate_per_second": {"r²SCAN": -3.4, "HSE06": -5.1, "DD-PBE0": -5.8, "HISS": -8.7, "HSE06, relaxed": -5.0}, "range_in_decades": 5.3, "H's_rate_over_D's": 3.2}, "250 °C": {"prefactor_THz": 2300.0, "log10_of_the_rate_per_second": {"r²SCAN": 1.4, "HSE06": 0.1, "DD-PBE0": -0.3, "HISS": -2.4, "HSE06, relaxed": 0.2}, "range_in_decades": 3.8, "H's_rate_over_D's": 1.8}, "400 °C": {"prefactor_THz": 1300.0, "log10_of_the_rate_per_second": {"r²SCAN": 4.2, "HSE06": 3.2, "DD-PBE0": 2.9, "HISS": 1.3, "HSE06, relaxed": 3.3}, "range_in_decades": 2.9, "H's_rate_over_D's": 1.5}}, "notes": ["Its prefactor is unusually large, as the modes are much softer at the saddle. The harmonic rate may be too high.", "Its rates, and H's over D's (in r²SCAN), count the other saddle given too, while the barrier and the prefactor beside them are those of r²SCAN's highest alone. A height over it is from single points at both saddles, as the search left them, with spin tested only at a narrow gap. Relaxed HSE06 takes HSE06's."]}, {"hop": "H moves among the metals", "saddles_on_the_way": 4, "at_the_highest": "a rearrangement on the way", "H_moves_Å": [2.45], "film's_change": {"furthest_move": "O by 2.35 Å", "move_over_0.5_Å": "4 O, 1 In and 1 Si", "bonds_broken": "7 In–O and 1 Si–O", "bonds_made": "5 In–O and 1 Si–O"}, "saddle": {"its_unstable_mode_moves_most": "Si", "hydrogen": [{"nearest_O_Å": 2.394, "its_metals": "In at 1.98 Å (4 O), In at 2.04 Å (4 O)", "Bader_charge_e": -0.51}], "moving_O's_metals": "In at 2.13 Å (6 O), In at 2.28 Å (6 O), In at 2.32 Å (6 O), In at 2.59 Å (6 O)", "atoms_within_3.5_Å_of_the_moving_O_xyz": "O 0.00 0.00 0.00; In 0.50 0.68 -1.96; In -1.12 -0.87 1.78; In 1.98 -0.18 1.19; Si -1.95 1.39 0.14; In 0.36 -2.38 -0.94; O -1.62 1.17 1.67; O -2.46 0.30 -0.95; O 2.66 0.54 -0.67; O -0.59 -2.68 0.89; O -0.18 -1.27 -2.58; O 0.86 -1.03 2.74; O 2.07 -2.37 0.53; O 1.93 1.88 1.77; O 1.05 2.70 -1.64", "imaginary_wavenumber_cm⁻¹": 330}, "end": {"hydrogen_is": "H on metal", "hydrogen": [{"nearest_O_Å": 2.138, "its_metals": "In at 1.85 Å (5 O), In at 2.08 Å (5 O), In at 2.11 Å (5 O)", "Bader_charge_e": -0.43}]}, "end_over_the_start_eV": {"r²SCAN": 0.42, "HSE06": 0.35, "DD-PBE0": 0.36, "HISS": 0.34, "HSE06, relaxed": 0.35}, "barrier_eV": {"r²SCAN": 1.52, "HSE06": 1.68, "DD-PBE0": 1.72, "HISS": 1.9, "HSE06, relaxed": 1.72}, "barrier's_range_across_methods": {"eV": 0.38, "percent_of_their_mean": 22}, "zero-point_change_eV": -0.11, "rates": {"100 °C": {"prefactor_THz": 660.0, "log10_of_the_rate_per_second": {"r²SCAN": -5.8, "HSE06": -7.9, "DD-PBE0": -8.5, "HISS": -10.9, "HSE06, relaxed": -8.4}, "range_in_decades": 5.1, "H's_rate_over_D's": 1.2}, "250 °C": {"prefactor_THz": 410.0, "log10_of_the_rate_per_second": {"r²SCAN": -0.1, "HSE06": -1.6, "DD-PBE0": -2.0, "HISS": -3.7, "HSE06, relaxed": -2.0}, "range_in_decades": 3.6, "H's_rate_over_D's": 1.1}, "400 °C": {"prefactor_THz": 340.0, "log10_of_the_rate_per_second": {"r²SCAN": 3.1, "HSE06": 1.9, "DD-PBE0": 1.6, "HISS": 0.3, "HSE06, relaxed": 1.6}, "range_in_decades": 2.8, "H's_rate_over_D's": 1.1}}}, {"hop": "from H on metal to a hydroxyl", "saddles_on_the_way": 1, "H_moves_Å": [3.97], "film's_change": {"furthest_move": "O by 0.53 Å", "move_over_0.5_Å": "1 O", "bonds_broken": "2 In–O", "bonds_made": "1 In–O"}, "saddle": {"its_unstable_mode_moves_most": "H", "hydrogen": [{"nearest_O_Å": 1.415, "next_O_Å": 2.39, "between_those_O_Å": 2.62, "nearest_O's_metals": "Si at 1.65 Å (4 O), In at 2.29 Å (5 O)", "its_metals": "In at 1.89 Å (3 O), In at 1.92 Å (4 O)", "Bader_charge_e": -0.08}], "atoms_within_3.5_Å_of_the_moving_H_xyz": "H 0.00 0.00 0.00; O -0.73 -0.60 1.05; In 0.72 -1.41 -1.02; In 0.81 1.74 0.01; Si 0.35 -0.51 2.30; O 1.64 0.27 1.72; O -0.91 2.30 1.03; In -2.47 0.88 1.00; O -0.57 -1.04 -2.62; O -2.71 1.23 -1.13; O 0.20 2.80 -1.82; In -2.61 -0.71 -2.06; O 2.08 -2.78 -0.28; O 0.80 -2.05 2.72", "imaginary_wavenumber_cm⁻¹": 1201}, "end": {"hydrogen_is": "a hydroxyl", "hydrogen": [{"nearest_O_Å": 1.053, "next_O_Å": 1.47, "between_those_O_Å": 2.51, "nearest_O's_metals": "Si at 1.68 Å (4 O), In at 2.39 Å (4 O)", "Bader_charge_e": 0.64}], "trapped_electrons": {"of_the_highest_filled_level": "In with 4 O has 20% (and gains 0.57 e), In with 4 O has 20% (and gains 0.53 e)", "closest_of_those_metals": "In–In at 2.85 Å, against 3.47 in the perfect film"}}, "end_over_the_start_eV": {"r²SCAN": -0.24, "HSE06": -0.31, "DD-PBE0": -0.27, "HISS": -0.08, "HSE06, relaxed": -0.3}, "barrier_eV": {"r²SCAN": 1.67, "HSE06": 1.72, "DD-PBE0": 1.76, "HISS": 1.98, "HSE06, relaxed": 1.75}, "barrier's_range_across_methods": {"eV": 0.31, "percent_of_their_mean": 17}, "zero-point_change_eV": -0.07, "rates": {"100 °C": {"prefactor_THz": 560.0, "log10_of_the_rate_per_second": {"r²SCAN": -7.8, "HSE06": -8.4, "DD-PBE0": -9.1, "HISS": -12.0, "HSE06, relaxed": -8.9}, "range_in_decades": 4.2, "H's_rate_over_D's": 3.1}, "250 °C": {"prefactor_THz": 230.0, "log10_of_the_rate_per_second": {"r²SCAN": -1.7, "HSE06": -2.2, "DD-PBE0": -2.6, "HISS": -4.7, "HSE06, relaxed": -2.5}, "range_in_decades": 3.0, "H's_rate_over_D's": 2.0}, "400 °C": {"prefactor_THz": 170.0, "log10_of_the_rate_per_second": {"r²SCAN": 1.7, "HSE06": 1.4, "DD-PBE0": 1.0, "HISS": -0.6, "HSE06, relaxed": 1.1}, "range_in_decades": 2.3, "H's_rate_over_D's": 1.7}}}]}], "note_on_the_runs": "A run of rough relaxations has up to four, with the time of all and the steps of the longest.", "run_times": ["rough r²SCAN relaxations of a search, in our DFT code, 18 runs (155 atoms): 471 to 1,909 s each on 4 vCPUs (AMD EPYC, Intel Xeon).", "rough r²SCAN bands, with their saddles and descents, in our DFT code, 28 runs (155 atoms): 405 to 12,702 s each on 4 vCPUs (AMD EPYC, Intel Xeon).", "r²SCAN saddle search and single point, in our DFT code, 3 runs (155 atoms): 238 to 475 s each on 8 vCPUs (AMD EPYC, Intel Xeon).", "single points in HSE06, DD-PBE0, HISS, with the search for lower states, in our DFT code, 6 runs (155 atoms): 36 to 61 s each on one H100.", "HSE06 saddle search and single point, in our DFT code, 3 runs (155 atoms): 29 to 46 s each on one H100.", "r²SCAN relaxation and single point, in our DFT code, 3 runs (155 atoms): 277 to 287 s each on 8 vCPUs (AMD EPYC, Intel Xeon).", "HSE06 relaxation and single point, in our DFT code, 3 runs (155 atoms): 23 to 26 s each on one H100.", "the whole cell's rough r²SCAN force constants, by finite differences, in our DFT code, 5 runs (155 atoms): 141 to 168 s each on one H100.", "single points in r²SCAN, HSE06, DD-PBE0, HISS, with the search for lower states, in our DFT code, 3 runs (155 atoms): 43 to 68 s each on one H100."]}